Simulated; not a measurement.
{"material": "amorphous Si₉₅Ti₅ oxynitride with 16% N", "family": "silicate, aluminate and oxynitride glasses", "design": {"Al": 0, "Mg": 0, "Sr": 0, "La": 0, "Y": 0, "Sc": 0, "Ta": 0, "Ti": 5, "nitrogen": 16}, "nominal_atomic_percent": {"Si": 33.31, "Ti": 1.75, "O": 54.55, "N": 10.39}, "method": "One small cell of this glass, which a learned potential quenched from the melt. r²SCAN in the DFT code relaxed the atoms without spin, in a cell whose volume the potential had set, and HSE06 was run on the result. A gap lies between a cell's highest filled and lowest empty levels at Γ, so tail and defect states count. The formation energy is from the elements' crystals and O₂ and N₂ molecules, with no correction. The quench is many orders of magnitude faster than any real melt's, and the glass has no hydrogen or pores, so a deposited film may be denser or lighter. This composition may crystallise, unmix or lose nitrogen when it is really melted.", "check_against_measurements": "None of these values has been checked against measurements.", "atoms_in_the_cell": {"N": 8, "O": 44, "Si": 26, "Ti": 2}, "shows_crystalline_order": false, "formation_energy_ev_per_atom": -2.553, "r2scan_gap_ev": 2.542, "hse06_gap_ev": 3.701, "relaxation": {"converged": true, "steps": 7, "energy_change_ev": -0.143, "largest_force_left_ev_per_angstrom": 0.051}, "structure_from_the_learned_potential": {"cubic_cell_side_angstrom": 10.35, "positions_angstrom": {"N": [[10.159, 5.939, 9.573], [3.097, 7.125, 8.8], [8.954, 6.094, 1.738], [3.985, 3.403, 1.752], [5.542, 8.695, 9.814], [1.43, 2.363, 2.867], [9.985, 3.753, 0.729], [0.888, 7.775, 0.807]], "O": [[9.851, 4.065, 3.334], [3.522, 10.25, 5.584], [7.082, 1.702, 6.259], [9.476, 2.669, 5.911], [0.95, 10.29, 4.96], [4.374, 0.793, 0.681], [6.65, 4.087, 7.736], [9.061, 5.997, 4.663], [0.098, 8.911, 3.053], [0.796, 6.365, 3.188], [3.351, 5.169, 6.825], [8.786, 0.442, 4.558], [1.717, 1.841, 6.556], [7.026, 7.23, 5.328], [0.588, 3.607, 8.485], [3.841, 1.542, 3.313], [5.788, 6.452, 8.419], [3.184, 3.749, 4.532], [9.063, 1.818, 2.211], [7.532, 2.74, 4.076], [7.402, 3.809, 1.725], [9.177, 1.371, 8.354], [3.816, 6.178, 1.163], [8.877, 6.835, 7.258], [6.404, 1.69, 8.593], [4.911, 4.432, 9.81], [4.711, 8.008, 4.834], [2.598, 7.74, 6.186], [5.45, 6.602, 3.032], [4.682, 8.788, 1.843], [2.214, 4.495, 10.336], [7.547, 5.078, 9.933], [2.878, 9.284, 10.207], [4.749, 8.682, 7.317], [1.001, 6.043, 7.203], [5.307, 5.257, 5.212], [7.609, 0.161, 10.347], [6.265, 1.564, 2.162], [4.752, 2.928, 6.508], [0.646, 8.213, 8.596], [7.575, 9.544, 8.183], [2.746, 7.828, 2.935], [9.385, 8.483, 5.399], [8.392, 7.943, 10.264]], "Si": [[8.456, 4.66, 0.87], [2.944, 2.991, 3.076], [4.4, 9.541, 0.443], [2.534, 6.504, 7.251], [0.635, 4.441, 9.882], [10.312, 2.917, 2.258], [7.572, 2.419, 2.51], [4.153, 4.26, 5.759], [9.935, 9.634, 4.442], [9.707, 5.651, 3.244], [8.58, 7.132, 5.682], [7.271, 8.998, 9.73], [4.779, 7.71, 8.615], [4.173, 7.315, 2.293], [5.675, 6.732, 4.637], [6.181, 2.607, 7.252], [3.865, 8.738, 5.97], [8.275, 1.859, 5.184], [3.737, 4.641, 0.578], [7.743, 0.74, 8.79], [4.707, 1.803, 1.891], [9.662, 7.052, 0.472], [1.181, 7.79, 2.506], [10.25, 6.791, 8.103], [1.886, 8.079, 9.718], [6.223, 5.005, 9.012]], "Ti": [[0.124, 2.291, 7.372], [2.288, 1.094, 5.0]]}}, "structure_relaxed_by_dft": {"cubic_cell_side_angstrom": 10.35, "positions_angstrom": {"N": [[10.121, 5.935, 9.554], [3.101, 7.102, 8.802], [8.949, 6.112, 1.724], [3.969, 3.382, 1.733], [5.548, 8.694, 9.807], [1.403, 2.412, 2.861], [9.965, 3.753, 0.71], [0.883, 7.731, 0.807]], "O": [[9.782, 4.084, 3.298], [3.521, 10.234, 5.639], [7.149, 1.701, 6.299], [9.539, 2.653, 5.916], [0.966, 10.348, 4.937], [4.406, 0.766, 0.695], [6.633, 4.075, 7.74], [9.008, 6.022, 4.656], [0.134, 8.955, 3.036], [0.769, 6.398, 3.224], [3.353, 5.137, 6.823], [8.809, 0.472, 4.529], [1.758, 1.816, 6.636], [7.002, 7.297, 5.36], [0.581, 3.606, 8.483], [3.821, 1.532, 3.31], [5.81, 6.455, 8.413], [3.208, 3.718, 4.527], [9.058, 1.833, 2.217], [7.535, 2.765, 4.104], [7.39, 3.831, 1.733], [9.152, 1.368, 8.343], [3.824, 6.159, 1.174], [8.893, 6.885, 7.241], [6.364, 1.665, 8.582], [4.891, 4.434, 9.786], [4.683, 8.011, 4.824], [2.59, 7.715, 6.206], [5.444, 6.581, 3.051], [4.721, 8.763, 1.845], [2.195, 4.524, 10.329], [7.525, 5.08, 9.93], [2.89, 9.238, 10.235], [4.758, 8.633, 7.323], [0.997, 6.013, 7.203], [5.314, 5.277, 5.233], [7.59, 0.16, 10.316], [6.276, 1.579, 2.186], [4.786, 2.905, 6.456], [0.674, 8.203, 8.599], [7.57, 9.537, 8.157], [2.75, 7.814, 2.897], [9.404, 8.521, 5.379], [8.411, 7.965, 10.213]], "Si": [[8.445, 4.678, 0.859], [2.93, 2.968, 3.061], [4.408, 9.52, 0.456], [2.539, 6.467, 7.257], [0.619, 4.447, 9.881], [10.299, 2.937, 2.244], [7.585, 2.448, 2.527], [4.17, 4.252, 5.746], [9.952, 9.666, 4.409], [9.681, 5.673, 3.241], [8.572, 7.18, 5.674], [7.27, 9.004, 9.705], [4.777, 7.69, 8.637], [4.19, 7.301, 2.29], [5.672, 6.749, 4.65], [6.188, 2.595, 7.25], [3.856, 8.705, 5.997], [8.306, 1.878, 5.191], [3.727, 4.633, 0.562], [7.714, 0.728, 8.756], [4.712, 1.792, 1.908], [9.647, 7.055, 0.459], [1.185, 7.789, 2.504], [10.261, 6.802, 8.095], [1.896, 8.039, 9.733], [6.209, 5.001, 9.005]], "Ti": [[0.12, 2.275, 7.411], [2.315, 1.1, 5.099]]}}, "run_times": ["a learned potential's quench at 7 K/ps in LAMMPS, 4 melts to a run, 4 runs (402 atoms): 3,594 to 3,697 s each on 4 vCPUs (AMD EPYC).", "a learned potential's quench of 6 small cells in LAMMPS (80 atoms): 150 s on 4 vCPUs (AMD EPYC).", "r²SCAN relaxation, 6 runs (77 to 80 atoms): 15 to 54 s each on 16 vCPUs (AMD EPYC).", "r²SCAN single point, 6 runs (77 to 80 atoms): 5 to 8 s each on 16 vCPUs (AMD EPYC, Intel Xeon).", "HSE06 single point, 6 runs (77 to 80 atoms): 12 to 18 s each on 16 vCPUs (AMD EPYC)."]}